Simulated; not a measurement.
{"formula": "Ra2N2I", "space_group": "C2/c", "property": "orbital make-up of the electronic states", "method": {"name": "r²SCAN+rVV10, with Löwdin's projections of the states", "program": "our DFT code", "known_error": "In our tests on 61 crystals, our DFT code and VASP agreed within 0.05 eV on a centre and 1 point on a share nine times in ten, but another choice of orbitals often changes a share by 10 to 60% of itself, and typically moves a centre by 0.1 eV, or by 0.3 for an early metal's d and 0.7 for a metal's p."}, "notes": ["Our DFT code projects the states on free atoms' orbitals, made orthogonal by Löwdin's method, and our own script averages over energy, so counts and shares are approximate.", "A shell's centre is the mean energy of the middle 80% of its filled states, over all its element's atoms, and its marks are the means around their 10% and 90% points. Its count includes its share of the bonds, so a formally empty shell has one too.", "What a shell has below the lowest energy that is counted, as in the 2s bands of N, O and F, is left out, so its count can be short.", "Energies are from the Fermi level, and states are counted down to −12 eV. A shell may have gaps between its marks, so its centre is a mean and needn't be a level. Weight in a distant band can pull a mark far out, and the centre too.", "Densities of states are of both spins, and are converged to about 5%, except beside narrow peaks and in dips. Those at the Fermi level are averaged over about 0.1 eV, so beside a steep edge they take in its tail.", "The rest of the states lies in shells that aren't named, such as most elements' outer s, or in no orbital, as between the atoms. Most metals' empty p shells aren't projected on, so their neighbours' counts and shares take in part of that weight.", "The empty d shell of Ra is projected on for the shares, and not for the counts.", "The d shell of Ra is wide enough to take in part of the neighbours' states, so its weight at the Fermi level can be too high.", "These states are calculated without spin–orbit coupling, which would split I 5p.", "The remaining notes are on the crystal's structure and ground state.", "Nearly all the compounds of Ra from which the hull is built are copies of like elements' compounds, so a missing competing phase is likelier than usual."], "caution": "The crystal's structure or ground state is in some doubt; see the notes after the results.", "values": {"filled_shells": {"N 2p": {"electrons_per_atom": 3.7, "centre_eV": -4.43, "lower_mark_eV": -6.7, "upper_mark_eV": -0.4}, "I 5p": {"electrons_per_atom": 5.6, "centre_eV": -4.39, "lower_mark_eV": -5.2, "upper_mark_eV": -3.7}}, "states_at_the_fermi_level_per_eV_per_atom": 0.34, "mean_states_per_eV_per_atom_in_ranges_from_the_fermi_level": {"−1.5 to 0 eV": 0.4, "−0.3 to 0 eV": 0.52, "0 to 0.3 eV": 0.17, "0 to 1.5 eV": 0.17}, "shares_at_the_fermi_level_percent": {"N 2p": 64, "Ra 6d": 30, "I 5p": 1, "the rest": 5}, "states_at_the_fermi_level_per_eV_per_atom_of_its_element": {"Ra 6d": 0.26, "N 2p": 0.55, "I 5p": 0.013}}, "structure": {"cell": {"a": 17.251, "b": 4.534, "c": 7.51, "beta": 100.47}, "sites": [["Ra", "8f", 0.1553, 0.2057, 0.1548], ["N", "8f", 0.2288, 0.3559, 0.524], ["I", "4e", 0, 0.7089, 0.25]], "relaxed_in": "r²SCAN+rVV10", "starting_structure": "a guess, made by putting other elements into another crystal's structure, with its cell estimated from like compounds, by learned potentials and a fit to DFT's volumes"}, "ground_state": {"method": "r²SCAN+rVV10", "program": "our DFT code", "energy_above_hull_meV_per_atom": 0, "magnetic_order": "antiferromagnetic"}, "notes_on_the_results": {"notes": ["Within 1.5 eV of the Fermi level the density of states, per eV and atom and averaged over about 0.1 eV, is highest (0.76) at −0.65 eV. It stays above half of that from −0.83 to −0.03 eV. Unaveraged, it is under 0.002, as in a gap or a very light band, from about +0.88 to +1.08 eV.", "The remaining notes are on the crystal's structure and ground state.", "Only some starts reach its moments, and DFT often gives such a metal moments that the real one lacks, so this one's may not be real.", "In its magnetic order, a distortion strains the crystal by up to 0.3%, which is averaged out in the structure that is given."]}, "run_times": {"this_property": ["Our DFT code, r²SCAN+rVV10 single point with density of states, 2 runs (20 atoms, 5×5×5 k-mesh, 648-point k-mesh for the density of states, spin-polarised): 8.1 to 14 min each on 16 vCPUs (Intel Xeon).", "Of these, the runs added for the analysis of the shells (methods run: r²SCAN+rVV10) used 3.7 vCPU-hours.", "Of these, the runs added for the analysis of the Fermi level (methods run: r²SCAN+rVV10) used 2.2 vCPU-hours.", "A calculation may also rest on runs that weren't added for it."]}}